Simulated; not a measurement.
{"reaction": "SiH(CH3)3 + SiCl(CH3)3 → SiHCl(CH3)2 + Si(CH3)4", "what": "Exchange of ligands in the gas: CH3 on Si changes places with Cl on the Si of SiCl(CH3)3.", "about": "One reaction of two uncharged molecules in the gas. The first is a precursor for atomic layer or chemical vapour deposition, a fragment of one or the product of its earlier exchanges, and the other a co-reactant, etchant, by-product or radical that it may meet. Such reactions run where doses overlap, and are only analogues of those on a surface. The reaction was listed by rule, so the same pair may react faster in another way, and its molecules may never have been made. Each is taken as a monomer, though some, such as BH3 and many of Al's, dimerise. Formulas show which atoms are joined, and no multiple bonds.", "method": {"program": "PySCF 2.15.1, in Gaussian basis sets with density fitting. Elements beyond Kr have scalar-relativistic core potentials, and lighter ones no relativity.", "search": "The learned potential OrbMol-v2 searched each molecule's shapes, conformers and spins. It sought the path from random guesses with the bonds half made, and by drawing the free molecules together, and followed each saddle down on both sides. Isomers of one complex are taken to interconvert freely.", "structures": "The lowest few forms of each molecule and the lowest path's saddles were relaxed in ωB97X-D3(BJ), in def2-TZVP with def2-SVP on C and H. So were that path's intermediates, and the reactants' complex and the deepest one where the potential binds them by over 34 kJ/mol, in one whole spin. That functional also gave the harmonic vibrations (by finite differences), the dipoles, the Mayer bond orders and the Hirshfeld charges, whose free atoms are spherical, spin-restricted Hartree–Fock ones.", "energies": "Single points on those structures in def2-TZVPD, with no counterpoise correction. ωB97M-V is the main method, and each molecule has the spin that is lowest in it. Open shells are unrestricted, and so is a singlet saddle, pair's complex or molecule with a partly filled d shell, where ωB97X-D3(BJ) finds that lower. Those states were tested for stability only in that functional, from which the others start. The d⁰ molecules of Cr, Ru and Os were tested too, unless a doubt says otherwise, but are taken as open shells only where all four functionals prefer that by 8 kJ/mol or more, since exact exchange favours it. Other singlet molecules are restricted and untested. r²SCAN has no exact exchange, and usually puts barriers too low. Spin–orbit coupling is left out, but for the levels of free O, OH and halogen atoms, which are from separate first-order PBE0 runs in our DFT code.", "CCSD(T)": "On restricted Hartree–Fock orbitals with a frozen core, in def2-TZVPP, plus MP2's change on going to def2-QZVPP. It isn't extrapolated to a complete basis. Transition metals' outer s and p shells, and the d shells of Ga to Br and In to I, are correlated in these valence bases with no counterpoise correction, which overbinds their saddles and complexes (by up to 26 kJ/mol, or 39%, in a few tests in MP2).", "thermal_terms": "Ideal gases at 1 bar, of rigid rotors with unscaled harmonic vibrations, each in one conformer. The entropy of modes under about 100 cm⁻¹ is damped by Grimme's formula. All the methods share these terms.", "rates": "Transition-state theory from the free reactants over each saddle, with Eckart's tunnelling. That is in series with their meeting, as hard spheres 5 Å across, and with the products' parting, by detailed balance with such a meeting (or for a single product, with its falling apart at kT/h). They're forward rates, in the limit of high pressure, with any complex in a steady state. An error of 10 kJ/mol changes one eightfold at 300 °C. The shared entropies' error can be tenfold too, and isn't in the spread."}, "known_errors": ["Against measurements on small molecules, ωB97M-V missed three of our five marks. Its reaction enthalpies are off by 7 kJ/mol on average (8%) in 27 cases with no transition metal, which passed, and by 20 (24%) in 14 with one, which missed. Its 16 rates of abstraction are off threefold on average, which passed. Its 12 other rates are off twentyfold, and their changes between like cases by 106%, which missed. The worst are its only two of transition metals: Ti(NMe2)4 with NH3 is ten million times too slow, for no known reason, and Fe(CO)4 with H2, which changes spin, 20,000 times too fast. Its 20 activation energies are off by 7 kJ/mol (42%), which missed. In that order CCSD(T), which lacks that Ti case, is off by 6%, 16%, elevenfold, eightfold and 21%. Four more cases have no calculated rate. Nearly all the rates are of silanes and germanes, and none is of Mo, W, Ru, Rh or Ir, nor of an exchange between centres, a silylation, an addition to an oxo or a transfer of O.", "In 47 random cases with a rate, most of them small, a separate search from other random starts gave one over ten times higher in 1 (2%), by 300,000 times, and over ten times lower in 2.", "DFT refines only the potential's lowest saddle for a stage, unless that fails. "], "molecules": {"SiH(CH3)3": {"spin": "singlet", "reacting_bonds": ["Si–C 1.87 Å, order 1.11"], "charges_e": ["Si +0.36"], "dipole_D": 0.64, "symmetry_number": 3}, "SiCl(CH3)3": {"spin": "singlet", "reacting_bonds": ["Si–Cl 2.08 Å, order 1.09"], "charges_e": ["Si +0.39"], "dipole_D": 2.32, "symmetry_number": 3}, "SiHCl(CH3)2": {"spin": "singlet", "reacting_bonds": ["Si–Cl 2.07 Å, order 1.10"], "charges_e": ["Si +0.37"], "dipole_D": 2.2, "symmetry_number": 1}, "Si(CH3)4": {"spin": "singlet", "reacting_bonds": ["Si–C 1.88 Å, order 1.12"], "charges_e": ["Si +0.39"], "dipole_D": 0.0, "symmetry_number": 12}}, "reaction_enthalpy_at_298_K_kJ_mol": {"ωB97M-V": 6.2, "PW6B95-D3(BJ)": 6.3, "PBE0-D3(BJ)": 6.4, "r²SCAN-D4": 6.4, "CCSD(T)": 5.8, "range": "0.6 kJ/mol, of values near zero", "signs": "agree"}, "of_which_zero_point_kJ_mol": 0.0, "reaction_entropy_at_298_K_J_mol_K": -3.3, "ωB97M-V_reaction_free_energy_at_1_bar_kJ_mol": {"100 °C": 7.5, "200 °C": 7.7, "300 °C": 8.0, "400 °C": 8.3}, "paths": [{"whole_spin": "singlet", "tries": 192, "path": "The lowest found. A lower one may exist.", "stages": [{"saddle_between": "the reactants' complex and an intermediate that of the reacting bonds has only the old Si–C and the new Si–C, by descents on the potential, whose saddle is like this one", "imaginary_mode_cm-1": "185i", "enthalpy_over_the_free_reactants_at_298_K_kJ_mol": {"ωB97M-V": 222.0, "PW6B95-D3(BJ)": 220.3, "PBE0-D3(BJ)": 214.3, "r²SCAN-D4": 217.3, "range": "7.7 kJ/mol, 4% of their mean size", "signs": "agree"}, "of_which_zero_point_kJ_mol": 3.5, "entropy_at_298_K_J_mol_K": -173.3, "parting": ["Si–C 1.91 Å, order 0.94", "Si–Cl 2.70 Å, order 0.41"], "forming": ["Si–Cl 3.68 Å, order 0.04", "Si–C 2.30 Å, order 0.48"], "other_bonds_between_the_two": ["H–Si 1.91 Å, order 0.17", "H–Cl 1.99 Å, order 0.19"], "charge_on_the_first_reactants_atoms_e": 0.16, "structure_Å": "C 0.00 0.00 0.00; H -0.03 -0.56 -0.95; H -0.86 0.69 0.04; H -0.10 -0.71 0.83; Si 1.61 0.92 0.12; H 1.64 1.77 1.34; C 3.10 -0.19 0.06; H 3.08 -0.92 0.89; H 3.10 -0.75 -0.89; H 4.04 0.38 0.13; C 1.72 2.16 -1.34; H 0.84 2.82 -1.29; H 1.68 1.32 -2.10; H 2.66 2.71 -1.26; C 0.09 2.25 -4.40; H -0.29 3.21 -4.79; H -0.62 1.85 -3.66; H 0.15 1.50 -5.21; Si 1.76 2.48 -3.62; C 3.39 2.06 -4.39; H 4.06 1.63 -3.63; H 3.27 1.29 -5.16; H 3.87 2.96 -4.80; C 1.87 4.33 -3.27; H 1.90 4.83 -4.26; H 2.78 4.62 -2.73; H 0.99 4.73 -2.73; Cl 1.60 -0.20 -3.39"}, {"imaginary_mode_cm-1": "173i", "enthalpy_over_the_free_reactants_at_298_K_kJ_mol": {"ωB97M-V": 216.2, "PW6B95-D3(BJ)": 213.9, "PBE0-D3(BJ)": 205.7, "r²SCAN-D4": 209.5, "range": "10.5 kJ/mol, 5% of their mean size", "signs": "agree"}, "of_which_zero_point_kJ_mol": 2.3, "entropy_at_298_K_J_mol_K": -168.1, "parting": ["Si–C 2.20 Å, order 0.57", "Si–Cl 3.72 Å, order 0.04"], "forming": ["Si–Cl 2.67 Å, order 0.40", "Si–C 1.93 Å, order 0.92"], "other_bonds_between_the_two": ["H–Cl 1.96 Å, order 0.21"], "charge_on_the_first_reactants_atoms_e": 0.2, "structure_Å": "C 0.00 0.00 0.00; H -1.07 0.23 0.01; H 0.74 0.87 0.05; H 0.25 -0.86 -0.64; Si 0.25 1.33 -1.74; H -0.79 0.45 -2.38; C -0.60 2.97 -1.57; H -1.03 3.08 -0.57; H 0.12 3.79 -1.70; H -1.42 3.04 -2.31; C 1.78 1.00 -2.73; H 1.51 0.63 -3.73; H 2.38 1.92 -2.81; H 2.41 0.25 -2.23; C 2.29 -0.90 1.81; H 2.88 -0.02 1.48; H 2.62 -1.18 2.82; H 2.52 -1.74 1.13; Si 0.48 -0.49 1.80; C -0.56 -1.99 2.22; H -0.35 -2.83 1.53; H -1.63 -1.76 2.16; H -0.34 -2.33 3.24; C 0.06 0.95 2.91; H 0.33 0.72 3.95; H -1.01 1.18 2.87; H 0.63 1.84 2.59; Cl 1.97 2.40 -0.01"}]}], "rates": {"°C": [100, 200, 300, 400], "log10_rate_constant_cm3_per_molecule_and_s": {"ωB97M-V": [-46.7, -40.1, -35.7, -32.7], "PW6B95-D3(BJ)": [-46.4, -39.9, -35.6, -32.5], "PBE0-D3(BJ)": [-45.6, -39.2, -35.0, -32.0], "r²SCAN-D4": [-46.0, -39.5, -35.3, -32.3], "range": [1.1, 0.9, 0.7, 0.7]}, "ωB97M-V_log10_chance_per_collision": [-37.2, -30.6, -26.3, -23.3], "ωB97M-V_limited_at_300_°C_by": "a saddle", "ωB97M-V_tunnelling_factor_at_the_highest_saddle": [1.0, 1.0, 1.0, 1.0]}, "run_times": ["search over shapes, conformers and spins, with the learned potential OrbMol-v2, 4 runs (11 to 17 atoms): 17 to 30 s each on 4 vCPUs (AMD EPYC, Intel Xeon).", "ωB97X-D3(BJ) relaxations and vibrations, and single points in four functionals, in PySCF, 2 runs (11 to 14 atoms): 213 to 248 s each on 4 vCPUs (AMD EPYC).", "ωB97X-D3(BJ) relaxations and vibrations, and single points in four functionals, in PySCF, 2 runs (14 to 17 atoms): 279 to 282 s each on 8 vCPUs (AMD EPYC, Intel Xeon).", "search for a reaction's path, with the learned potential OrbMol-v2, 2 runs (28 atoms): 958 to 1,668 s each on 16 vCPUs (AMD EPYC).", "ωB97X-D3(BJ) saddle search and vibrations, and single points in four functionals, in PySCF, 2 runs (28 atoms): 2,626 to 2,759 s each on 8 vCPUs (AMD EPYC).", "ωB97X-D3(BJ) relaxation of a complex, in PySCF (28 atoms): 2,188 s on 8 vCPUs (AMD EPYC).", "CCSD(T) in a triple-zeta basis, and MP2 in that and a quadruple-zeta one, in PySCF, 2 runs (11 to 14 atoms): 328 to 525 s each on 8 vCPUs (AMD EPYC, Intel Xeon).", "CCSD(T) in a triple-zeta basis, and MP2 in that and a quadruple-zeta one, in PySCF, 2 runs (14 to 17 atoms): 504 to 1,135 s each on 16 vCPUs (AMD EPYC)."]}